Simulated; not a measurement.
{"material": "Pn-3m SiC₂N₄(100) on C2/c LuNbO₄(110)", "family": "junctions of semiconductors and insulators", "design": {"substrate": "LuNbO4", "film": "SiC2N4", "fit": 1}, "method": "Our DFT code. r²SCAN+rVV10 with PAW at 480 eV and a dipole correction, on two stoichiometric slabs that meet at one interface, in vacuum. A metal's slab is about 12 Å thick, and another's about 18 to 22 Å, or less in the densest crystals. The learned potential PET-MAD, with D3, thins the strained film, relaxes each slab's far face, and searches the placings of a few stored endings. It moves a magnetic metal, and some other magnets, only as a whole, and those thin as a usual metal does. For up to three pairs of endings, DFT then relaxes up to 6 Å on each side of the interface, with the rest of the film rigid, and the same atoms of each slab alone. The values are those of the pair with the highest work of separation less the cost of its two cuts, which is the potential's less what the bare slabs gain in DFT. Band edges are the unstrained bulk crystals' in HSE06, plus spin–orbit shifts from r²SCAN in VASP where an element is as heavy as Cu (in a magnet, only with Se, Br, Te or I). They are lined up by the atoms' potentials in each slab's middle, and followed to the interface along any field there. Where a metal's carriers enter r²SCAN's own bands, they are read just behind the relaxed atoms. The crystals were relaxed once beforehand in VASP's r²SCAN+rVV10, and PET-MAD ranked their faces.", "check_against_measurements": {"summary": "The valence offsets were compared with published measurements on 103 pairs, whatever face was measured, and the conduction offsets on 40, many of them derived from measured gaps. They were 0.91 and 0.93 eV off (root mean square). Half of the valence offsets were within 0.38 eV, but 19 missed by over 1 eV, and the worst by 3.9 eV. Sorted afterwards, those with a face that is said to be made neutral by a partly filled plane, or with a warning of a field, did no better than predicting no change, and those with a gap of over 6 eV were about 1.2 eV off. The work and the dipole are unchecked. About a fifth of the library was added after this comparison: most of its magnets, ordered alloys and semimetals, every crystal of over 24 atoms, and those with Pr, Nd or a noble gas.", "properties": {"valence offset": {"bar": "missed, with a mean error in a change of 0.92 eV, against a bar of 0.35 and 1.76 for predicting no change", "least_change_taken_as_resolved": "0.95 eV"}, "conduction offset": {"bar": "missed, with a mean error in a change of 0.70 eV, against a bar of 0.35 and 1.42 for predicting no change", "least_change_taken_as_resolved": "0.95 eV"}}}, "known_limit": "Where our DFT code holds a lanthanide's 4f shell in the core, it uses pslibrary's PAW files with an added f projector. That projector was set by agreement with VASP, so a repeat in VASP isn't wholly independent.", "no_result": "In the learned potential PET-MAD the two crystals' atoms mix at once, so the search found no abrupt interface.", "run_times": ["r²SCAN+rVV10 potentials and edges of a bulk crystal in our DFT code (14 atoms): 5 s on 16 vCPUs (AMD EPYC).", "HSE06 band edges of a bulk crystal in our DFT code (14 atoms): 7 s on 16 vCPUs (AMD EPYC).", "r²SCAN+rVV10 potentials and edges of a bulk crystal in our DFT code (12 atoms): 8 s on 16 vCPUs (AMD EPYC).", "HSE06 band edges of a bulk crystal in our DFT code (12 atoms): 42 s on 16 vCPUs (AMD EPYC)."]}